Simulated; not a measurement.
{"material": "Fm-3m Pd(100) on P-4m2 InGaAs₂(001) [zincblende (100)]", "family": "metals on semiconductors and insulators", "design": {"substrate": "InGaAs2", "film": "Pd", "fit": 1}, "method": "One abrupt interface between two stoichiometric slabs in vacuum, at 0 K, with the film strained to the substrate. Indices are on the axes of each space group's standard setting. Each crystal was relaxed beforehand in r²SCAN+rVV10 in VASP. The learned potential PET-MAD ranked its faces and endings, and with D3 chose the arrangement, and but for magnetic metals and some other magnets set the film's thinning and inner displacements and each slab's far face, which DFT holds as they are. r²SCAN+rVV10 in our DFT code (PAW, 480 eV, dipole correction) relaxed up to 6 Å on each side of the interface, and the same atoms of each slab alone, for up to three pairs of endings. The values are those of the pair with the highest work of separation less the cost of its two cuts, which is the potential's less what the bare slabs gain in DFT. Band edges are those of the unstrained bulk crystals in HSE06, plus any spin–orbit shift from r²SCAN in VASP, lined up by the atoms' potentials in each slab's middle, and followed to the interface along any field there.", "check_against_measurements": {"summary": "The barriers were compared with published measurements on 249 pairs, whatever face was measured and with a pair's two barriers related by its measured gap, and were 0.45 eV off for electrons and 0.53 for holes (root mean square), with the largest misses on wide gaps. Their differences between two substrates under one metal beat predicting none, though for electrons only narrowly without the gaps of over 5 eV, but those between two metals on one substrate didn't: they were 0.44 eV off against 0.38, though 70% of those measured at 0.2 eV or more had the right sign. The works were compared with those of 62 pairs, mostly from liquid drops on ceramics or glass and then raised by 28% (the median by which the solid metals' calculated surface energies exceed their liquids' measured surface tensions), and were 0.76 J/m² too high on average, most of all on nitrides, SiC and diamond, and their differences were worse than predicting none (1.04 against 0.54 J/m²). The dipole is unchecked. Where two metals' barriers were calculated to differ by 0.65 eV or more, the measured difference was typically a third of that, so a ranking of metals is the calculation's, and may not hold in real contacts. The 25 electron barriers that were calculated at 0.6 eV or less, with 1.5 eV or more for holes, were 0.5 eV too low on average. About a fifth of the library was added after this comparison: most of its magnets, ordered alloys and semimetals, every crystal of over 24 atoms, and those with Pr, Nd or a noble gas. Eleven electron barriers with those metals, seven of them Cr's, were then 0.77 eV off, or 0.43 without Cr on BN, which was 2.2 eV too low. Three more were stopped unfinished.", "properties": {"electron barrier": {"bar": "missed, with an error in a change of substrate of 0.63 eV, against a bar of 0.40 and 1.31 for predicting no change", "least_change_taken_as_resolved": "0.65 eV"}, "hole barrier": {"bar": "missed, with an error in a change of substrate of 0.80 eV, against a bar of 0.40 and 1.71 for predicting no change", "least_change_taken_as_resolved": "0.8 eV"}}, "failed": {"a barrier's change between two metals on one substrate": "an error of 0.44 eV, against a bar of 0.40 and 0.38 for predicting no change", "work of separation": "an error in a change of 1.04 J/m², against a bar of 0.45 and 0.54 for predicting no change"}}, "warnings": ["Under this face, InGaAs₂'s ordered cell has planes with unlike shares of In and Ga, where a random alloy's are alike. So its bare levels and the values belong to this ordering and ending, and needn't be the alloy's.", "InGaAs₂ is a small ordered cell, which stands for a crystal whose mixed atoms are usually disordered. Its gap and band edges may differ from a random one's by a few tenths of an eV.", "Nothing tests how far the two crystals would react in time, or whether this interface could be grown. Other faces, endings or oxygen contents can give very different values."], "caution": "Some of these results are doubtful; see the notes after them.", "substrate": {"formula": "InGaAs2", "space_group": "P-4m2", "lattice_lengths_A": [4.129, 4.129, 5.929], "face": "(001)", "cells_in_the_ending": 2, "outer_planes_before_relaxing": "Ga, As₂ at 1.4 Å, In₂ at 3.0 Å", "on_the_relaxed_bare_face": "each element's outermost atom lies at a depth of 0.0 Å for Ga, 0.0 Å for As and 1.8 Å for In", "hse06_gap_eV": 0.56, "r2scan_rvv10_gap_without_spin_orbit_coupling_eV": 0.33, "spin_orbit_coupling_included": true, "bare_ionisation_energy_eV": 4.89, "bare_electron_affinity_eV": 4.33}, "film": {"formula": "Pd", "space_group": "Fm-3m", "lattice_lengths_A": [3.897, 3.897, 3.897], "face": "(100)", "cells_in_the_ending": 1, "outer_planes_before_relaxing": "Pd, Pd at 1.9 Å", "note": "The lattice lengths are the unstrained crystal's, and the bare levels the strained film's.", "bare_work_function_eV": 5.17}, "fit": "9 cells of Pd(100) on 4 of InGaAs₂(001), with [01-1] along [010], in 68.2 Å² and 118 atoms; the film is strained by −0.1% and −0.1% in the plane and +0.3% along its normal", "values": {"electron_barrier_eV": 0.19, "hole_barrier_eV": 0.37, "work_of_separation_J_per_m2": 2.6, "shortest_distance_across_A": 2.38, "interface_dipole_eV": 0.65}, "standard_errors": {"electron_barrier_eV": 0.2, "hole_barrier_eV": 0.2, "interface_dipole_eV": 0.2}, "definitions": {"electron_barrier_eV": "The substrate's conduction edge less the Fermi level.", "hole_barrier_eV": "The Fermi level less the substrate's valence edge.", "work_of_separation_J_per_m2": "The energy to part the interface into two relaxed slabs, with the film still strained.", "shortest_distance_across_A": "The shortest distance between an atom of the substrate and one of the film.", "interface_dipole_eV": "How far joining raises the film's levels against the substrate's, from where a common vacuum level puts them.", "standard_errors": "Rough allowances for tied endings, a field in a slab, charge in r²SCAN's bands or a semimetal's gap on the k-mesh. They aren't statistical, and leave out the method's own error."}, "search": ["the learned potential PET-MAD, with D3's dispersion, relaxed 32 placings of 2 pairs of endings, and has a work of separation of 2.78 J/m² for this one", "InGaAs₂(001) is made neutral by a partly filled outer plane, and ends, before relaxing and in 2 cells of its face, in Ga, As₂ at 1.4 Å, In₂ at 3.0 Å", "InGaAs₂'s indices are on its ordered cell's axes, and its (001) is the (100) face of its parent zincblende"], "other_endings": ["in the same DFT with InGaAs₂ ending in In, As₂ at 1.6 Å, Ga₂ at 3.0 Å, which ranks 0.10 J/m² behind: electron barrier 0.06 eV, hole barrier 0.50 eV, dipole +1.12 eV and work of separation 2.54 J/m², with a bare ionisation energy of 4.55 eV for InGaAs₂ and Pd–As nearest across (its joined cell's furthest atom, of As, moved 2.09 Å; less sure, for charge in r²SCAN's own bands and a rearranged joined cell)"], "bonding": "shortest distance across 2.38 Å (Pd–As, the film's atom first); contacts within 1.17 times their covalent radii and 0.7 Å of both atoms' shortest: Pd–As 17.6 per nm² at 2.38–2.56 Å, Pd–Ga 11.7 per nm² at 2.43–2.56 Å", "structure": {"cell_A": [[0.0, 8.257, 0.0], [-8.257, 0.0, 0.0], [0.0, 0.0, 46.08]], "symbols": "Ga As As In In As As Ga Ga As As In In As As Ga Ga As As In In As As Ga Ga As As In In As As Ga Ga As As In In As As Ga Ga As As In In As As Ga Ga As As In In As As Ga Ga As As In In As As Ga Pd Pd Pd Pd Pd Pd Pd Pd Pd Pd Pd Pd Pd Pd Pd Pd Pd Pd Pd Pd Pd Pd Pd Pd Pd Pd Pd Pd Pd Pd Pd Pd Pd Pd Pd Pd Pd Pd Pd Pd Pd Pd Pd Pd Pd Pd Pd Pd Pd Pd Pd Pd Pd Pd", "substrate_atoms": 64, "positions_from_the_learned_potential_A": [[-2.06, 6.19, 6.68], [-6.2, 4.36, 6.71], [-2.07, 3.89, 6.72], [-0.0, 8.25, 8.4], [-0.0, 4.12, 8.41], [-8.25, 6.19, 10.02], [-0.0, 2.06, 10.02], [-2.06, 6.19, 11.38], [-2.06, 2.06, 11.38], [-6.19, 4.13, 12.74], [-2.06, 4.13, 12.74], [0.0, 0.0, 14.34], [0.0, 4.13, 14.34], [0.0, 6.19, 15.94], [0.0, 2.06, 15.94], [-2.06, 6.19, 17.31], [-2.06, 2.06, 17.31], [-6.19, 4.13, 18.67], [-2.06, 4.13, 18.67], [0.0, 0.0, 20.27], [0.0, 4.13, 20.27], [0.0, 6.19, 21.87], [0.0, 2.06, 21.87], [-2.06, 6.19, 23.24], [-2.06, 2.06, 23.24], [-6.17, 4.16, 24.57], [-2.07, 4.15, 24.66], [-8.19, 8.12, 26.19], [-8.22, 4.31, 26.19], [-2.18, 6.12, 28.17], [-7.98, 2.11, 27.67], [-2.23, 0.97, 28.15], [-6.19, 2.06, 6.68], [-2.07, 0.23, 6.71], [-6.19, 8.02, 6.72], [-4.13, 4.12, 8.4], [-4.13, 8.25, 8.41], [-4.12, 2.06, 10.02], [-4.13, 6.19, 10.02], [-6.19, 2.06, 11.38], [-6.19, 6.19, 11.38], [-2.06, 0.0, 12.74], [-6.19, 0.0, 12.74], [-4.13, 4.13, 14.34], [-4.13, 0.0, 14.34], [-4.13, 2.06, 15.94], [-4.13, 6.19, 15.94], [-6.19, 2.06, 17.31], [-6.19, 6.19, 17.31], [-2.06, 0.0, 18.67], [-6.19, 0.0, 18.67], [-4.13, 4.13, 20.27], [-4.13, 0.0, 20.27], [-4.13, 2.06, 21.87], [-4.13, 6.19, 21.87], [-6.19, 2.06, 23.24], [-6.19, 6.19, 23.24], [-2.05, 8.23, 24.63], [-6.17, 8.23, 24.55], [-4.16, 4.27, 26.28], [-4.17, 8.16, 26.23], [-4.76, 2.11, 27.7], [-5.08, 6.23, 28.09], [-7.74, 6.21, 28.06], [-2.25, 6.25, 39.4], [-3.63, 4.87, 37.47], [-2.25, 6.25, 35.54], [-3.63, 4.88, 33.6], [-2.26, 6.25, 31.66], [-3.64, 4.82, 29.59], [-2.25, 0.75, 39.4], [-3.63, 7.63, 37.47], [-2.25, 0.75, 35.54], [-3.63, 7.62, 33.59], [-2.26, 0.73, 31.67], [-3.63, 7.62, 29.59], [-2.25, 3.5, 39.4], [-3.63, 2.12, 37.47], [-2.25, 3.5, 35.54], [-3.63, 2.12, 33.6], [-2.26, 3.51, 31.69], [-3.62, 2.16, 29.76], [-7.76, 6.25, 39.4], [-0.88, 4.87, 37.47], [-7.76, 6.25, 35.54], [-0.87, 4.88, 33.6], [-7.75, 6.26, 31.66], [-0.86, 4.84, 29.7], [-7.76, 0.75, 39.4], [-0.88, 7.63, 37.47], [-7.76, 0.75, 35.54], [-0.87, 7.63, 33.6], [-7.74, 0.75, 31.63], [-0.87, 7.66, 29.64], [-7.76, 3.5, 39.4], [-0.88, 2.12, 37.47], [-7.76, 3.5, 35.54], [-0.87, 2.12, 33.6], [-7.72, 3.5, 31.67], [-0.88, 2.19, 29.75], [-5.0, 6.25, 39.4], [-6.38, 4.87, 37.47], [-5.0, 6.25, 35.54], [-6.38, 4.88, 33.61], [-5.0, 6.25, 31.64], [-6.39, 4.81, 29.64], [-5.0, 0.75, 39.4], [-6.38, 7.63, 37.47], [-5.0, 0.75, 35.54], [-6.38, 7.63, 33.59], [-5.02, 0.75, 31.63], [-6.39, 7.65, 29.64], [-5.0, 3.5, 39.4], [-6.38, 2.12, 37.47], [-5.0, 3.5, 35.54], [-6.38, 2.11, 33.61], [-5.03, 3.5, 31.66], [-6.38, 2.1, 29.48]], "relaxed_positions_A": [[-2.06, 6.19, 6.68], [-6.2, 4.36, 6.71], [-2.07, 3.89, 6.72], [-0.0, 8.25, 8.4], [-0.0, 4.12, 8.41], [-8.25, 6.19, 10.02], [-0.0, 2.06, 10.02], [-2.06, 6.19, 11.38], [-2.06, 2.06, 11.38], [-6.19, 4.13, 12.74], [-2.06, 4.13, 12.74], [0.0, 0.0, 14.34], [0.0, 4.13, 14.34], [0.0, 6.19, 15.94], [0.0, 2.06, 15.94], [-2.06, 6.19, 17.31], [-2.06, 2.06, 17.31], [-6.19, 4.13, 18.67], [-2.06, 4.13, 18.67], [0.0, 0.0, 20.27], [0.0, 4.13, 20.27], [0.0, 6.19, 21.87], [0.0, 2.06, 21.87], [-2.06, 6.19, 23.24], [-2.06, 2.06, 23.24], [-6.18, 4.15, 24.58], [-2.09, 4.14, 24.64], [-8.23, 8.11, 26.22], [-8.25, 4.34, 26.21], [-2.15, 6.09, 28.16], [-7.97, 2.13, 27.68], [-2.19, 0.94, 28.21], [-6.19, 2.06, 6.68], [-2.07, 0.23, 6.71], [-6.19, 8.02, 6.72], [-4.13, 4.12, 8.4], [-4.13, 8.25, 8.41], [-4.12, 2.06, 10.02], [-4.13, 6.19, 10.02], [-6.19, 2.06, 11.38], [-6.19, 6.19, 11.38], [-2.06, 0.0, 12.74], [-6.19, 0.0, 12.74], [-4.13, 4.13, 14.34], [-4.13, 0.0, 14.34], [-4.13, 2.06, 15.94], [-4.13, 6.19, 15.94], [-6.19, 2.06, 17.31], [-6.19, 6.19, 17.31], [-2.06, 0.0, 18.67], [-6.19, 0.0, 18.67], [-4.13, 4.13, 20.27], [-4.13, 0.0, 20.27], [-4.13, 2.06, 21.87], [-4.13, 6.19, 21.87], [-6.19, 2.06, 23.24], [-6.19, 6.19, 23.24], [-2.08, 8.23, 24.63], [-6.22, 8.25, 24.55], [-4.16, 4.27, 26.28], [-4.21, 8.15, 26.22], [-4.69, 2.1, 27.71], [-5.04, 6.23, 28.05], [-7.71, 6.22, 28.11], [-2.23, 6.25, 39.46], [-3.6, 4.88, 37.53], [-2.23, 6.25, 35.6], [-3.61, 4.88, 33.66], [-2.23, 6.25, 31.71], [-3.61, 4.83, 29.66], [-2.23, 0.75, 39.46], [-3.6, 7.63, 37.53], [-2.23, 0.75, 35.6], [-3.61, 7.62, 33.65], [-2.23, 0.72, 31.71], [-3.59, 7.61, 29.62], [-2.23, 3.5, 39.46], [-3.6, 2.12, 37.53], [-2.23, 3.5, 35.6], [-3.61, 2.12, 33.65], [-2.23, 3.52, 31.74], [-3.58, 2.16, 29.82], [-7.73, 6.25, 39.46], [-0.85, 4.88, 37.53], [-7.73, 6.25, 35.6], [-0.84, 4.88, 33.66], [-7.72, 6.26, 31.7], [-0.83, 4.84, 29.77], [-7.73, 0.75, 39.46], [-0.85, 7.63, 37.53], [-7.73, 0.75, 35.6], [-0.84, 7.63, 33.65], [-7.7, 0.75, 31.66], [-0.85, 7.65, 29.68], [-7.73, 3.5, 39.46], [-0.85, 2.12, 37.53], [-7.73, 3.5, 35.6], [-0.85, 2.12, 33.64], [-7.69, 3.5, 31.7], [-0.84, 2.2, 29.8], [-4.98, 6.25, 39.46], [-6.35, 4.88, 37.53], [-4.98, 6.25, 35.6], [-6.35, 4.89, 33.67], [-4.97, 6.24, 31.69], [-6.36, 4.81, 29.68], [-4.98, 0.75, 39.46], [-6.35, 7.63, 37.53], [-4.98, 0.75, 35.6], [-6.35, 7.63, 33.65], [-5.0, 0.74, 31.67], [-6.35, 7.63, 29.69], [-4.98, 3.5, 39.46], [-6.35, 2.12, 37.53], [-4.98, 3.5, 35.6], [-6.35, 2.12, 33.66], [-5.0, 3.5, 31.7], [-6.35, 2.09, 29.47]], "largest_force_eV_per_A": 0.037}, "notes_on_the_results": {"known_limit": "Against measurements of liquid metals on crystals with a gap, this method's works of separation did worse than predicting no change. They are those of ideal, clean faces, and can be many times the measured ones, above all on diamond, SiC and nitrides. ", "warnings": ["InGaAs₂'s bare levels, and so the dipole, are those of its partly filled plane, and may be far from a real surface's. So may the line-up, where the crystals hardly bond.", "The Fermi level has reached r²SCAN's own conduction band, whose carriers hold it back, so the barriers are less sure. The edges are read just behind the relaxed atoms.", "The joined cell has rearranged, moving an atom of As in InGaAs₂ by 2.2 Å, and another search could end elsewhere.", "Alone, the slab of InGaAs₂ has rearranged, moving an atom of Ga by 1.2 Å. Its bare levels are that slab's, and the work is measured against it."]}, "run_times": ["structure search with the learned potential PET-MAD and D3 (118 atoms): 224 s on 16 vCPUs (AMD EPYC).", "r²SCAN+rVV10 potentials and edges of a bulk crystal in our DFT code (4 atoms): 6 s on 16 vCPUs (AMD EPYC).", "HSE06 band edges of a bulk crystal in our DFT code (4 atoms): 7 s on 16 vCPUs (AMD EPYC).", "r²SCAN+rVV10 relaxation of a slab in our DFT code, 5 runs (54 to 118 atoms): 60 to 335 s each on 16 vCPUs (AMD EPYC, Intel Xeon).", "r²SCAN+rVV10 single point of a slab in our DFT code, 5 runs (54 to 118 atoms): 62 to 346 s each on 16 vCPUs (AMD EPYC, Intel Xeon)."]}